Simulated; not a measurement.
{"material": "Im-3m Ta(110) on Pnma AlO₂H(100)", "family": "metals on semiconductors and insulators", "design": {"substrate": "AlO2H", "film": "Ta", "fit": 1}, "method": "One abrupt interface between two stoichiometric slabs in vacuum, at 0 K, with the film strained to the substrate. Indices are on the axes of each space group's standard setting. Each crystal was relaxed beforehand in r²SCAN+rVV10 in VASP. The learned potential PET-MAD ranked its faces and endings, and with D3 chose the arrangement, and but for magnetic metals and some other magnets set the film's thinning and inner displacements and each slab's far face, which DFT holds as they are. r²SCAN+rVV10 in our DFT code (PAW, 480 eV, dipole correction) relaxed up to 6 Å on each side of the interface, and the same atoms of each slab alone, for up to three pairs of endings. The values are those of the pair with the highest work of separation less the cost of its two cuts, which is the potential's less what the bare slabs gain in DFT. Band edges are those of the unstrained bulk crystals in HSE06, plus any spin–orbit shift from r²SCAN in VASP, lined up by the atoms' potentials in each slab's middle, and followed to the interface along any field there.", "check_against_measurements": {"summary": "The barriers were compared with published measurements on 249 pairs, whatever face was measured and with a pair's two barriers related by its measured gap, and were 0.45 eV off for electrons and 0.53 for holes (root mean square), with the largest misses on wide gaps. Their differences between two substrates under one metal beat predicting none, though for electrons only narrowly without the gaps of over 5 eV, but those between two metals on one substrate didn't: they were 0.44 eV off against 0.38, though 70% of those measured at 0.2 eV or more had the right sign. The works were compared with those of 62 pairs, mostly from liquid drops on ceramics or glass and then raised by 28% (the median by which the solid metals' calculated surface energies exceed their liquids' measured surface tensions), and were 0.76 J/m² too high on average, most of all on nitrides, SiC and diamond, and their differences were worse than predicting none (1.04 against 0.54 J/m²). The dipole is unchecked. Where two metals' barriers were calculated to differ by 0.65 eV or more, the measured difference was typically a third of that, so a ranking of metals is the calculation's, and may not hold in real contacts. The 25 electron barriers that were calculated at 0.6 eV or less, with 1.5 eV or more for holes, were 0.5 eV too low on average. About a fifth of the library was added after this comparison: most of its magnets, ordered alloys and semimetals, every crystal of over 24 atoms, and those with Pr, Nd or a noble gas. Eleven electron barriers with those metals, seven of them Cr's, were then 0.77 eV off, or 0.43 without Cr on BN, which was 2.2 eV too low. Three more were stopped unfinished.", "properties": {"electron barrier": {"bar": "missed, with an error in a change of substrate of 0.63 eV, against a bar of 0.40 and 1.31 for predicting no change", "least_change_taken_as_resolved": "0.65 eV"}, "hole barrier": {"bar": "missed, with an error in a change of substrate of 0.80 eV, against a bar of 0.40 and 1.71 for predicting no change", "least_change_taken_as_resolved": "0.8 eV"}}, "failed": {"a barrier's change between two metals on one substrate": "an error of 0.44 eV, against a bar of 0.40 and 0.38 for predicting no change", "work of separation": "an error in a change of 1.04 J/m², against a bar of 0.45 and 0.54 for predicting no change"}}, "known_limit": "Against measurements of liquid metals on crystals with a gap, this method's works of separation did worse than predicting no change. They are those of ideal, clean faces, and can be many times the measured ones, above all on diamond, SiC and nitrides.", "warnings": ["Nothing tests how far the two crystals would react in time, or whether this interface could be grown. Other faces, endings or oxygen contents can give very different values."], "substrate": {"formula": "AlO2H", "space_group": "Pnma", "lattice_lengths_A": [9.377, 2.834, 4.359], "face": "(100)", "cells_in_the_ending": 1, "outer_planes_before_relaxing": "O, H at 0.3 Å, Al at 0.8 Å, O at 1.4 Å", "on_the_relaxed_bare_face": "each element's outermost atom lies at a depth of 0.0 Å for H, 0.1 Å for O and 1.1 Å for Al", "hse06_gap_eV": 7.85, "r2scan_rvv10_gap_without_spin_orbit_coupling_eV": 6.74, "spin_orbit_coupling_included": false, "bare_ionisation_energy_eV": 7.92, "bare_electron_affinity_eV": 0.07}, "film": {"formula": "Ta", "space_group": "Im-3m", "lattice_lengths_A": [3.294, 3.294, 3.294], "face": "(110)", "cells_in_the_ending": 1, "outer_planes_before_relaxing": "Ta, Ta at 2.3 Å", "note": "The lattice lengths are the unstrained crystal's, and the bare levels the strained film's.", "bare_work_function_eV": 5.01}, "fit": "10 cells of Ta(110) on 6 of AlO₂H(100), with [1-1-5] along [010], in 74.1 Å² and 242 atoms; the film is strained by +0.4% and −3.7% in the plane and +1.9% along its normal", "values": {"electron_barrier_eV": 2.95, "hole_barrier_eV": 4.9, "work_of_separation_J_per_m2": 0.75, "shortest_distance_across_A": 2.21, "interface_dipole_eV": 1.99}, "standard_errors": {}, "definitions": {"electron_barrier_eV": "The substrate's conduction edge less the Fermi level.", "hole_barrier_eV": "The Fermi level less the substrate's valence edge.", "work_of_separation_J_per_m2": "The energy to part the interface into two relaxed slabs, with the film still strained.", "shortest_distance_across_A": "The shortest distance between an atom of the substrate and one of the film.", "interface_dipole_eV": "How far joining raises the film's levels against the substrate's, from where a common vacuum level puts them."}, "search": ["the learned potential PET-MAD, with D3's dispersion, relaxed 32 placings, and has a work of separation of 0.76 J/m² for this one", "AlO₂H ends, before relaxing and in one cell of its face, in O, H at 0.3 Å, Al at 0.8 Å, O at 1.4 Å"], "other_endings": [], "bonding": "shortest distance across 2.21 Å (Ta–O, the film's atom first); contacts within 1.17 times their covalent radii and 0.7 Å of both atoms' shortest: Ta–O 9.4 per nm² at 2.21–2.63 Å, Ta–Al 1.3 per nm² at 3.15 Å", "structure": {"cell_A": [[-8.502, 0.0, 0.0], [-2.834, -8.719, 0.0], [0.0, 0.0, 43.2]], "symbols": "O H Al O O Al H O O H Al O O Al H O O H Al O O Al H O O H Al O O Al H O O H Al O O Al H O O H Al O O Al H O O H Al O O Al H O O H Al O O Al H O O H Al O O Al H O O H Al O O Al H O O H Al O O Al H O O H Al O O Al H O O H Al O O Al H O O H Al O O Al H O O H Al O O Al H O O H Al O O Al H O O H Al O O Al H O O H Al O O Al H O O H Al O O Al H O O H Al O O Al H O O H Al O O Al H O O H Al O O Al H O O H Al O O Al H O O H Al O O Al H O Ta Ta Ta Ta Ta Ta Ta Ta Ta Ta Ta Ta Ta Ta Ta Ta Ta Ta Ta Ta Ta Ta Ta Ta Ta Ta Ta Ta Ta Ta Ta Ta Ta Ta Ta Ta Ta Ta Ta Ta Ta Ta Ta Ta Ta Ta Ta Ta Ta Ta", "substrate_atoms": 192, "positions_from_the_learned_potential_A": [[-7.79, -3.8, 6.91], [-7.79, -2.83, 6.88], [-6.38, -0.19, 7.91], [-7.79, -1.32, 8.32], [-6.38, -3.46, 9.36], [-7.79, -2.38, 9.83], [-6.38, -0.37, 10.36], [-6.38, -1.32, 10.68], [-7.79, -3.05, 11.7], [-7.79, -3.99, 12.04], [-6.38, -1.98, 12.54], [-7.79, -0.9, 13.05], [-6.38, -3.08, 14.03], [-7.79, -4.16, 14.54], [-6.38, -1.81, 15.04], [-6.38, -0.87, 15.38], [-7.79, -3.49, 16.39], [-7.79, -2.55, 16.73], [-6.38, -0.2, 17.22], [-7.79, -1.28, 17.74], [-6.38, -3.46, 18.72], [-7.79, -2.38, 19.23], [-6.38, -0.37, 19.72], [-6.38, -1.31, 20.07], [-7.8, -3.03, 21.12], [-7.81, -3.97, 21.46], [-6.38, -1.97, 21.89], [-7.76, -0.88, 22.46], [-6.43, -3.1, 23.45], [-7.86, -4.2, 23.95], [-6.28, -1.83, 24.33], [-6.16, -0.91, 24.74], [-4.96, -3.8, 6.91], [-4.96, -2.83, 6.88], [-3.54, -0.19, 7.91], [-4.96, -1.32, 8.32], [-3.54, -3.46, 9.36], [-4.96, -2.38, 9.83], [-3.54, -0.37, 10.36], [-3.54, -1.32, 10.68], [-4.96, -3.05, 11.7], [-4.96, -3.99, 12.04], [-3.54, -1.98, 12.54], [-4.96, -0.9, 13.05], [-3.54, -3.08, 14.03], [-4.96, -4.16, 14.54], [-3.54, -1.81, 15.04], [-3.54, -0.87, 15.38], [-4.96, -3.49, 16.39], [-4.96, -2.55, 16.73], [-3.54, -0.2, 17.22], [-4.96, -1.28, 17.74], [-3.54, -3.46, 18.72], [-4.96, -2.38, 19.23], [-3.54, -0.37, 19.72], [-3.54, -1.31, 20.07], [-4.97, -3.05, 21.1], [-4.96, -3.99, 21.42], [-3.52, -1.98, 21.92], [-4.94, -0.91, 22.4], [-3.61, -3.09, 23.4], [-5.02, -4.17, 23.9], [-3.5, -1.65, 24.91], [-3.49, -0.66, 24.85], [-7.79, -8.16, 6.91], [-7.79, -7.19, 6.88], [-6.38, -4.55, 7.91], [-7.79, -5.68, 8.32], [-6.38, -7.82, 9.36], [-7.79, -6.74, 9.83], [-6.38, -4.73, 10.36], [-6.38, -5.68, 10.68], [-7.79, -7.41, 11.7], [-7.79, -8.35, 12.04], [-6.38, -6.34, 12.54], [-7.79, -5.26, 13.05], [-6.38, -7.44, 14.03], [-7.79, -8.52, 14.54], [-6.38, -6.17, 15.04], [-6.38, -5.23, 15.38], [-7.79, -7.85, 16.39], [-7.79, -6.91, 16.73], [-6.38, -4.56, 17.22], [-7.79, -5.64, 17.74], [-6.38, -7.82, 18.72], [-7.79, -6.74, 19.23], [-6.38, -4.73, 19.72], [-6.38, -5.67, 20.07], [-7.8, -7.4, 21.1], [-7.79, -8.35, 21.39], [-6.38, -6.32, 21.88], [-7.81, -5.26, 22.44], [-6.34, -7.44, 23.41], [-7.73, -8.56, 23.83], [-6.43, -6.24, 24.25], [-6.48, -5.31, 24.7], [-2.12, -3.8, 6.91], [-2.12, -2.83, 6.88], [-0.71, -0.19, 7.91], [-2.13, -1.32, 8.32], [-9.21, -3.46, 9.36], [-2.13, -2.38, 9.83], [-0.71, -0.37, 10.36], [-0.71, -1.32, 10.68], [-2.13, -3.05, 11.7], [-2.13, -3.99, 12.04], [-0.71, -1.98, 12.54], [-2.13, -0.9, 13.05], [-9.21, -3.08, 14.03], [-2.13, -4.16, 14.54], [-0.71, -1.81, 15.04], [-0.71, -0.87, 15.38], [-2.13, -3.49, 16.39], [-2.13, -2.55, 16.73], [-0.71, -0.2, 17.22], [-2.13, -1.28, 17.74], [-9.21, -3.46, 18.72], [-2.13, -2.38, 19.23], [-0.71, -0.37, 19.72], [-0.71, -1.31, 20.07], [-2.12, -3.03, 21.12], [-2.12, -3.97, 21.47], [-0.7, -1.95, 21.92], [-2.11, -0.89, 22.49], [-9.23, -3.06, 23.46], [-2.22, -4.1, 23.98], [-0.6, -1.82, 24.37], [-0.57, -0.87, 24.73], [-4.96, -8.16, 6.91], [-4.96, -7.19, 6.88], [-3.54, -4.55, 7.91], [-4.96, -5.68, 8.32], [-3.54, -7.82, 9.36], [-4.96, -6.74, 9.83], [-3.54, -4.73, 10.36], [-3.54, -5.68, 10.68], [-4.96, -7.41, 11.7], [-4.96, -8.35, 12.04], [-3.54, -6.34, 12.54], [-4.96, -5.26, 13.05], [-3.54, -7.44, 14.03], [-4.96, -8.52, 14.54], [-3.54, -6.17, 15.04], [-3.54, -5.23, 15.38], [-4.96, -7.85, 16.39], [-4.96, -6.91, 16.73], [-3.54, -4.56, 17.22], [-4.96, -5.64, 17.74], [-3.54, -7.82, 18.72], [-4.96, -6.74, 19.23], [-3.54, -4.73, 19.72], [-3.54, -5.67, 20.07], [-4.95, -7.4, 21.11], [-4.96, -8.34, 21.45], [-3.54, -6.31, 21.91], [-4.98, -5.27, 22.44], [-3.5, -7.41, 23.46], [-4.87, -8.5, 23.98], [-3.66, -6.1, 24.45], [-3.67, -5.17, 24.82], [-10.63, -8.16, 6.91], [-10.63, -7.19, 6.88], [-9.21, -4.55, 7.91], [-2.13, -5.68, 8.32], [-9.21, -7.82, 9.36], [-10.63, -6.74, 9.83], [-9.21, -4.73, 10.36], [-9.21, -5.68, 10.68], [-10.63, -7.41, 11.7], [-10.63, -8.35, 12.04], [-9.21, -6.34, 12.54], [-2.13, -5.26, 13.05], [-9.21, -7.44, 14.03], [-10.63, -8.52, 14.54], [-9.21, -6.17, 15.04], [-9.21, -5.23, 15.38], [-10.63, -7.85, 16.39], [-10.63, -6.91, 16.73], [-9.21, -4.56, 17.22], [-2.13, -5.64, 17.74], [-9.21, -7.82, 18.72], [-10.63, -6.74, 19.23], [-9.21, -4.73, 19.72], [-9.21, -5.67, 20.07], [-10.62, -7.39, 21.12], [-10.62, -8.33, 21.47], [-9.23, -6.3, 21.91], [-2.15, -5.24, 22.46], [-9.16, -7.43, 23.47], [-10.56, -8.49, 23.98], [-9.32, -6.14, 24.4], [-9.35, -5.19, 24.71], [-9.87, -4.9, 36.32], [-8.31, -5.34, 34.07], [-9.86, -4.91, 31.67], [-8.29, -5.34, 29.3], [-9.7, -4.91, 26.84], [-8.45, -0.54, 36.32], [-6.89, -0.98, 34.07], [-8.45, -0.55, 31.67], [-6.89, -0.98, 29.26], [-8.63, -0.56, 26.84], [-7.6, -3.16, 36.32], [-6.04, -3.6, 34.07], [-7.6, -3.16, 31.67], [-5.99, -3.61, 29.32], [-7.58, -3.13, 27.24], [-6.75, -5.77, 36.32], [-5.19, -6.21, 34.07], [-6.75, -5.78, 31.67], [-5.19, -6.22, 29.27], [-6.68, -5.69, 26.81], [-9.02, -7.52, 36.32], [-7.46, -7.96, 34.07], [-9.01, -7.52, 31.67], [-7.46, -7.95, 29.31], [-9.08, -7.54, 27.14], [-5.33, -1.41, 36.32], [-3.77, -1.85, 34.07], [-5.33, -1.42, 31.67], [-3.79, -1.84, 29.27], [-5.41, -1.43, 26.8], [-4.48, -4.03, 36.32], [-2.92, -4.47, 34.07], [-4.48, -4.04, 31.67], [-2.92, -4.47, 29.27], [-4.37, -3.99, 26.96], [-5.9, -8.39, 36.32], [-1.5, -0.11, 34.07], [-5.9, -8.4, 31.67], [-1.53, -0.1, 29.29], [-6.0, -8.37, 27.0], [-2.21, -2.29, 36.32], [-9.16, -2.72, 34.07], [-2.21, -2.29, 31.67], [-9.17, -2.73, 29.34], [-2.19, -2.41, 27.11], [-3.63, -6.65, 36.32], [-10.57, -7.08, 34.07], [-3.63, -6.65, 31.67], [-10.6, -7.08, 29.3], [-3.62, -6.7, 26.98]], "relaxed_positions_A": [[-7.79, -3.8, 6.91], [-7.79, -2.83, 6.88], [-6.38, -0.19, 7.91], [-7.79, -1.32, 8.32], [-6.38, -3.46, 9.36], [-7.79, -2.38, 9.83], [-6.38, -0.37, 10.36], [-6.38, -1.32, 10.68], [-7.79, -3.05, 11.7], [-7.79, -3.99, 12.04], [-6.38, -1.98, 12.54], [-7.79, -0.9, 13.05], [-6.38, -3.08, 14.03], [-7.79, -4.16, 14.54], [-6.38, -1.81, 15.04], [-6.38, -0.87, 15.38], [-7.79, -3.49, 16.39], [-7.79, -2.55, 16.73], [-6.38, -0.2, 17.22], [-7.79, -1.28, 17.74], [-6.38, -3.46, 18.72], [-7.79, -2.38, 19.23], [-6.38, -0.37, 19.72], [-6.38, -1.31, 20.07], [-7.8, -3.04, 21.08], [-7.8, -3.98, 21.43], [-6.37, -1.98, 21.92], [-7.77, -0.9, 22.45], [-6.43, -3.09, 23.42], [-7.85, -4.2, 23.93], [-6.28, -1.81, 24.37], [-6.21, -0.88, 24.76], [-4.96, -3.8, 6.91], [-4.96, -2.83, 6.88], [-3.54, -0.19, 7.91], [-4.96, -1.32, 8.32], [-3.54, -3.46, 9.36], [-4.96, -2.38, 9.83], [-3.54, -0.37, 10.36], [-3.54, -1.32, 10.68], [-4.96, -3.05, 11.7], [-4.96, -3.99, 12.04], [-3.54, -1.98, 12.54], [-4.96, -0.9, 13.05], [-3.54, -3.08, 14.03], [-4.96, -4.16, 14.54], [-3.54, -1.81, 15.04], [-3.54, -0.87, 15.38], [-4.96, -3.49, 16.39], [-4.96, -2.55, 16.73], [-3.54, -0.2, 17.22], [-4.96, -1.28, 17.74], [-3.54, -3.46, 18.72], [-4.96, -2.38, 19.23], [-3.54, -0.37, 19.72], [-3.54, -1.31, 20.07], [-4.97, -3.04, 21.07], [-4.96, -3.99, 21.41], [-3.53, -1.98, 21.94], [-4.94, -0.91, 22.42], [-3.59, -3.11, 23.38], [-5.02, -4.16, 23.89], [-3.5, -1.68, 24.92], [-3.45, -0.68, 24.86], [-7.79, -8.16, 6.91], [-7.79, -7.19, 6.88], [-6.38, -4.55, 7.91], [-7.79, -5.68, 8.32], [-6.38, -7.82, 9.36], [-7.79, -6.74, 9.83], [-6.38, -4.73, 10.36], [-6.38, -5.68, 10.68], [-7.79, -7.41, 11.7], [-7.79, -8.35, 12.04], [-6.38, -6.34, 12.54], [-7.79, -5.26, 13.05], [-6.38, -7.44, 14.03], [-7.79, -8.52, 14.54], [-6.38, -6.17, 15.04], [-6.38, -5.23, 15.38], [-7.79, -7.85, 16.39], [-7.79, -6.91, 16.73], [-6.38, -4.56, 17.22], [-7.79, -5.64, 17.74], [-6.38, -7.82, 18.72], [-7.79, -6.74, 19.23], [-6.38, -4.73, 19.72], [-6.38, -5.67, 20.07], [-7.8, -7.41, 21.08], [-7.79, -8.35, 21.41], [-6.38, -6.34, 21.9], [-7.81, -5.27, 22.43], [-6.34, -7.45, 23.39], [-7.73, -8.53, 23.9], [-6.4, -6.19, 24.31], [-6.45, -5.25, 24.71], [-2.12, -3.8, 6.91], [-2.12, -2.83, 6.88], [-0.71, -0.19, 7.91], [-2.13, -1.32, 8.32], [-9.21, -3.46, 9.36], [-2.13, -2.38, 9.83], [-0.71, -0.37, 10.36], [-0.71, -1.32, 10.68], [-2.13, -3.05, 11.7], [-2.13, -3.99, 12.04], [-0.71, -1.98, 12.54], [-2.13, -0.9, 13.05], [-9.21, -3.08, 14.03], [-2.13, -4.16, 14.54], [-0.71, -1.81, 15.04], [-0.71, -0.87, 15.38], [-2.13, -3.49, 16.39], [-2.13, -2.55, 16.73], [-0.71, -0.2, 17.22], [-2.13, -1.28, 17.74], [-9.21, -3.46, 18.72], [-2.13, -2.38, 19.23], [-0.71, -0.37, 19.72], [-0.71, -1.31, 20.07], [-2.12, -3.04, 21.08], [-2.13, -3.98, 21.43], [-0.7, -1.97, 21.94], [-2.11, -0.91, 22.46], [-9.23, -3.08, 23.43], [-2.2, -4.13, 23.93], [-0.62, -1.8, 24.46], [-0.61, -0.84, 24.76], [-4.96, -8.16, 6.91], [-4.96, -7.19, 6.88], [-3.54, -4.55, 7.91], [-4.96, -5.68, 8.32], [-3.54, -7.82, 9.36], [-4.96, -6.74, 9.83], [-3.54, -4.73, 10.36], [-3.54, -5.68, 10.68], [-4.96, -7.41, 11.7], [-4.96, -8.35, 12.04], [-3.54, -6.34, 12.54], [-4.96, -5.26, 13.05], [-3.54, -7.44, 14.03], [-4.96, -8.52, 14.54], [-3.54, -6.17, 15.04], [-3.54, -5.23, 15.38], [-4.96, -7.85, 16.39], [-4.96, -6.91, 16.73], [-3.54, -4.56, 17.22], [-4.96, -5.64, 17.74], [-3.54, -7.82, 18.72], [-4.96, -6.74, 19.23], [-3.54, -4.73, 19.72], [-3.54, -5.67, 20.07], [-4.96, -7.41, 21.08], [-4.96, -8.34, 21.42], [-3.55, -6.33, 21.93], [-4.98, -5.27, 22.42], [-3.5, -7.43, 23.43], [-4.88, -8.51, 23.94], [-3.7, -6.1, 24.5], [-3.67, -5.15, 24.84], [-10.63, -8.16, 6.91], [-10.63, -7.19, 6.88], [-9.21, -4.55, 7.91], [-2.13, -5.68, 8.32], [-9.21, -7.82, 9.36], [-10.63, -6.74, 9.83], [-9.21, -4.73, 10.36], [-9.21, -5.68, 10.68], [-10.63, -7.41, 11.7], [-10.63, -8.35, 12.04], [-9.21, -6.34, 12.54], [-2.13, -5.26, 13.05], [-9.21, -7.44, 14.03], [-10.63, -8.52, 14.54], [-9.21, -6.17, 15.04], [-9.21, -5.23, 15.38], [-10.63, -7.85, 16.39], [-10.63, -6.91, 16.73], [-9.21, -4.56, 17.22], [-2.13, -5.64, 17.74], [-9.21, -7.82, 18.72], [-10.63, -6.74, 19.23], [-9.21, -4.73, 19.72], [-9.21, -5.67, 20.07], [-10.62, -7.4, 21.09], [-10.62, -8.34, 21.44], [-9.22, -6.33, 21.93], [-2.15, -5.26, 22.44], [-9.17, -7.44, 23.44], [-10.57, -8.51, 23.96], [-9.33, -6.14, 24.44], [-9.34, -5.18, 24.72], [-9.86, -4.87, 36.37], [-8.3, -5.31, 34.11], [-9.86, -4.88, 31.72], [-8.27, -5.3, 29.34], [-9.67, -4.84, 26.88], [-8.44, -0.51, 36.37], [-6.88, -0.95, 34.11], [-8.44, -0.52, 31.72], [-6.89, -0.95, 29.33], [-8.57, -0.5, 26.91], [-7.59, -3.13, 36.37], [-6.03, -3.56, 34.11], [-7.59, -3.13, 31.72], [-5.99, -3.57, 29.37], [-7.55, -3.11, 27.19], [-6.74, -5.74, 36.37], [-5.18, -6.18, 34.11], [-6.74, -5.75, 31.72], [-5.17, -6.2, 29.33], [-6.7, -5.72, 26.87], [-9.01, -7.49, 36.37], [-7.45, -7.92, 34.11], [-9.01, -7.49, 31.72], [-7.46, -7.91, 29.35], [-9.05, -7.48, 27.09], [-5.33, -1.38, 36.37], [-3.77, -1.82, 34.11], [-5.32, -1.39, 31.72], [-3.78, -1.82, 29.35], [-5.42, -1.42, 26.87], [-4.48, -4.0, 36.37], [-2.92, -4.44, 34.11], [-4.47, -4.0, 31.72], [-2.9, -4.44, 29.32], [-4.37, -3.95, 26.96], [-5.89, -8.36, 36.37], [-1.5, -0.08, 34.11], [-5.89, -8.36, 31.72], [-1.54, -0.07, 29.33], [-5.99, -8.32, 26.97], [-2.21, -2.25, 36.37], [-9.15, -2.69, 34.11], [-2.21, -2.26, 31.72], [-9.16, -2.69, 29.38], [-2.21, -2.37, 27.11], [-3.63, -6.61, 36.37], [-10.57, -7.05, 34.11], [-3.62, -6.62, 31.72], [-10.58, -7.06, 29.33], [-3.62, -6.69, 26.98]], "largest_force_eV_per_A": 0.121}, "run_times": ["structure search with the learned potential PET-MAD and D3 (242 atoms): 802 s on 16 vCPUs (AMD EPYC).", "r²SCAN+rVV10 potentials and edges of a bulk crystal in our DFT code (16 atoms): 8 s on 16 vCPUs (AMD EPYC).", "HSE06 band edges of a bulk crystal in our DFT code (16 atoms): 5 s on 16 vCPUs (AMD EPYC).", "r²SCAN+rVV10 relaxation of a slab in our DFT code, 3 runs (50 to 242 atoms): 59 to 1,006 s each on 16 vCPUs (Intel Xeon).", "r²SCAN+rVV10 single point of a slab in our DFT code, 3 runs (50 to 242 atoms): 100 to 366 s each on 16 vCPUs (AMD EPYC, Intel Xeon)."]}